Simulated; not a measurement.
{"material": "P4₂/mnm GeO₂(100) on P-1 Mg₂V₂O₇(001)", "family": "junctions of semiconductors and insulators", "design": {"substrate": "Mg2V2O7", "film": "GeO2", "fit": 1}, "method": "One abrupt interface between two stoichiometric slabs in vacuum, at 0 K, with the film strained to the substrate. Each crystal was relaxed beforehand in r²SCAN+rVV10 in VASP. The learned potential PET-MAD ranked its faces and endings, and with D3 chose the arrangement, and but for a ferromagnet set the film's thinning and inner displacements and each slab's far face, which DFT holds as they are. r²SCAN+rVV10 in our DFT code (PAW, 480 eV, dipole correction) relaxed up to 6 Å on each side of the interface, and the same atoms of each slab alone, for up to three pairs of endings. The values are those of the pair with the highest work of separation less what its two cuts cost in the potential. Band edges are those of the unstrained bulk crystals in HSE06, plus any spin–orbit shift from r²SCAN in VASP, lined up by the atoms' potentials in each slab's middle, and followed to the interface along any field there.", "check_against_measurements": {"summary": "The valence offsets were compared with published measurements on 103 pairs, whatever face was measured, and the conduction offsets on 40, many of them derived from measured gaps. They were 0.91 and 0.93 eV off (root mean square). Half of the valence offsets were within 0.38 eV, but 19 missed by over 1 eV, and the worst by 3.9 eV. Sorted afterwards, those with a face that is said to be made neutral by a partly filled plane, or with a warning of a field, did no better than predicting no change, and those with a gap of over 6 eV were about 1.2 eV off. The work and the dipole are unchecked. About a fifth of the library was added after this comparison: most of its magnets, ordered alloys and semimetals, every crystal of over 24 atoms, and those with Pr, Nd or a noble gas.", "properties": {"valence offset": {"bar": "missed, with a mean error in a change of 0.92 eV, against a bar of 0.35 and 1.76 for predicting no change", "least_change_taken_as_resolved": "0.95 eV"}, "conduction offset": {"bar": "missed, with a mean error in a change of 0.70 eV, against a bar of 0.35 and 1.42 for predicting no change", "least_change_taken_as_resolved": "0.95 eV"}}}, "warnings": ["Nothing tests whether the two crystals would react, or whether this interface could be grown. Other faces, endings or oxygen contents can give very different values."], "caution": "Some of these results are doubtful; see the notes after them.", "substrate": {"formula": "Mg2V2O7", "space_group": "P-1", "lattice_lengths_A": [4.923, 5.367, 10.513], "face": "(001)", "cells_in_the_ending": 1, "outer_planes_before_relaxing": "O₂, Mg at 0.4 Å, V at 0.9 Å, O₂ at 1.8 Å", "hse06_gap_eV": 4.22, "spin_orbit_coupling_included": false, "bare_ionisation_energy_eV": 8.21, "bare_electron_affinity_eV": 3.99}, "film": {"formula": "GeO2", "space_group": "P4_2/mnm", "lattice_lengths_A": [4.4, 4.4, 2.875], "face": "(100)", "cells_in_the_ending": 1, "outer_planes_before_relaxing": "O, Ge at 0.9 Å, O at 1.7 Å, O at 2.2 Å", "hse06_gap_eV": 3.75, "spin_orbit_coupling_included": true, "bare_ionisation_energy_eV": 9.49, "bare_electron_affinity_eV": 5.74}, "fit": "4 cells of GeO₂(100) on 2 of Mg₂V₂O₇(001), with [01-1] along [010], in 52.3 Å² and 184 atoms; the film is strained by +3.7% and −0.4% in the plane and −1.5% along its normal", "values": {"valence_offset_eV": 0.06, "conduction_offset_eV": -0.41, "work_of_separation_J_per_m2": 1.0, "shortest_distance_across_A": 1.82, "interface_dipole_eV": 1.34, "alignment": "between types I and II, as the two valence edges are nearly level"}, "standard_errors": {}, "definitions": {"valence_offset_eV": "The film's valence edge less the substrate's.", "conduction_offset_eV": "The film's conduction edge less the substrate's.", "work_of_separation_J_per_m2": "The energy to part the interface into two relaxed slabs, with the film still strained.", "shortest_distance_across_A": "The shortest distance between an atom of the substrate and one of the film.", "interface_dipole_eV": "How far joining raises the film's levels against the substrate's, from where a common vacuum level puts them."}, "search": ["the learned potential PET-MAD, with D3's dispersion, relaxed 32 placings, and has a work of separation of 0.90 J/m² for this one", "Mg₂V₂O₇ ends, before relaxing and in one cell of its face, in O₂, Mg at 0.4 Å, V at 0.9 Å, O₂ at 1.8 Å", "GeO₂ ends, before relaxing and in one cell of its face, in O, Ge at 0.9 Å, O at 1.7 Å, O at 2.2 Å"], "other_endings": [], "bonding": "shortest distance across 1.82 Å (Ge–O, the film's atom first); contacts within 1.17 times their covalent radii and 0.7 Å of both atoms' shortest: Ge–O 5.7 per nm² at 1.82–1.96 Å, O–V 3.8 per nm² at 1.84–2.52 Å, O–Mg 5.7 per nm² at 2.03–2.18 Å", "structure": {"cell_A": [[-0.784, 5.309, 0.0], [-9.846, 0.0, 0.0], [0.0, 0.0, 50.4]], "symbols": "O O Mg V O O O V Mg O O O O Mg V O O O V Mg O O O O Mg V O O O V Mg O O O O Mg V O O O V Mg O O O O Mg V O O O V Mg O O O O Mg V O O O V Mg O O O O Mg V O O O V Mg O O O O Mg V O O O V Mg O O O Ge O O Ge O O Ge O O Ge O O Ge O O Ge O O Ge O O Ge O O Ge O O Ge O O Ge O O Ge O O Ge O O Ge O O Ge O O Ge O O Ge O O Ge O O Ge O O Ge O O Ge O O Ge O O Ge O O Ge O O Ge O O Ge O O Ge O O Ge O O Ge O O Ge O O Ge O O Ge O", "substrate_atoms": 88, "positions_from_the_learned_potential_A": [[-2.29, 3.11, 6.74], [-3.95, 0.85, 7.0], [-0.89, 4.48, 7.31], [-3.37, 2.27, 7.69], [-4.64, 3.26, 8.28], [-2.04, 5.15, 8.68], [-2.68, 2.03, 9.36], [-1.72, 0.67, 10.01], [-4.19, 3.04, 10.5], [-0.33, 1.28, 10.79], [-3.45, 4.9, 10.94], [-0.74, 3.85, 11.77], [-3.01, 2.14, 12.03], [-4.08, 0.38, 12.24], [-1.66, 2.86, 12.8], [-0.61, 1.56, 13.49], [-2.16, 3.76, 14.07], [-4.54, 5.25, 14.24], [-4.84, 1.02, 15.05], [-3.36, 4.24, 15.56], [-4.05, 2.35, 15.72], [-1.34, 0.57, 15.98], [-4.69, 5.25, 16.82], [-1.98, 3.48, 17.07], [-2.67, 1.58, 17.24], [-1.19, 4.8, 17.75], [-1.49, 0.57, 18.55], [-3.87, 2.06, 18.72], [-5.42, 4.26, 19.3], [-4.37, 2.97, 19.99], [-1.17, 0.13, 20.56], [-3.03, 3.64, 20.8], [-0.4, 1.97, 20.96], [-2.56, 0.88, 21.79], [-0.78, 4.52, 21.93], [-1.85, 2.76, 22.2], [-3.61, 0.18, 22.94], [-3.55, 4.33, 23.97], [-4.02, 1.49, 23.84], [-1.41, 2.94, 24.15], [-2.15, 3.84, 25.33], [-9.52, 1.82, 25.54], [-1.01, 0.31, 25.88], [-3.4, 3.02, 26.18], [-7.21, 3.11, 6.74], [-8.87, 0.85, 7.0], [-5.82, 4.48, 7.31], [-8.3, 2.27, 7.69], [-9.57, 3.26, 8.28], [-6.97, 5.15, 8.68], [-7.61, 2.03, 9.36], [-6.64, 0.67, 10.01], [-9.11, 3.04, 10.5], [-5.25, 1.28, 10.79], [-8.37, 4.9, 10.94], [-5.66, 3.85, 11.77], [-7.93, 2.14, 12.03], [-9.0, 0.38, 12.24], [-6.58, 2.86, 12.8], [-5.53, 1.56, 13.49], [-7.08, 3.76, 14.07], [-9.46, 5.25, 14.24], [-9.76, 1.02, 15.05], [-8.28, 4.24, 15.56], [-8.97, 2.35, 15.72], [-6.27, 0.57, 15.98], [-9.61, 5.25, 16.82], [-6.9, 3.48, 17.07], [-7.59, 1.58, 17.24], [-6.12, 4.8, 17.75], [-6.41, 0.57, 18.55], [-8.8, 2.06, 18.72], [-10.35, 4.26, 19.3], [-9.3, 2.97, 19.99], [-6.09, 0.13, 20.56], [-7.96, 3.69, 20.8], [-5.31, 2.0, 21.02], [-7.66, 1.01, 21.52], [-5.75, 4.63, 22.22], [-6.84, 2.79, 22.25], [-8.6, 0.13, 22.63], [-8.26, 4.43, 23.62], [-9.25, 1.21, 23.69], [-6.22, 4.59, 25.28], [-6.75, 0.19, 24.87], [-5.0, 2.94, 24.84], [-6.55, 1.71, 24.06], [-8.05, 0.25, 26.08], [-7.86, 0.47, 43.66], [-8.97, 1.59, 42.71], [-7.26, 1.95, 41.92], [-9.55, 0.53, 41.35], [-9.4, 4.37, 40.53], [-8.44, 2.94, 39.68], [-8.04, 0.28, 39.21], [-9.01, 1.71, 38.36], [-7.32, 1.82, 37.51], [-9.59, 0.49, 37.05], [-9.41, 4.37, 36.2], [-8.44, 2.94, 35.34], [-8.05, 0.28, 34.88], [-9.01, 1.71, 34.03], [-7.32, 1.82, 33.18], [-9.59, 0.49, 32.72], [-9.41, 4.37, 31.86], [-8.44, 2.92, 31.01], [-8.07, 0.25, 30.5], [-9.04, 1.68, 29.67], [-7.33, 1.77, 28.85], [-9.65, 0.48, 28.2], [-9.32, 4.31, 27.41], [-8.25, 2.98, 26.6], [-0.67, 1.8, 43.66], [-1.79, 2.92, 42.71], [-9.92, 3.28, 41.92], [-2.36, 1.86, 41.35], [-1.43, 0.39, 40.53], [-1.25, 4.27, 39.68], [-0.86, 1.61, 39.21], [-1.83, 3.04, 38.36], [-9.98, 3.15, 37.51], [-2.4, 1.82, 37.05], [-1.43, 0.39, 36.2], [-1.25, 4.26, 35.34], [-0.86, 1.61, 34.88], [-1.83, 3.04, 34.03], [-9.98, 3.15, 33.18], [-2.4, 1.82, 32.72], [-1.43, 0.39, 31.86], [-1.25, 4.27, 31.01], [-0.86, 1.59, 30.53], [-1.79, 3.07, 29.71], [-9.9, 3.16, 28.88], [-2.36, 1.94, 28.37], [-1.66, 0.45, 27.57], [-0.8, 3.43, 26.48], [-3.32, 3.13, 43.66], [-4.44, 4.25, 42.71], [-2.73, 4.61, 41.92], [-5.02, 3.19, 41.35], [-4.09, 1.71, 40.53], [-3.13, 0.29, 39.68], [-3.51, 2.94, 39.21], [-4.48, 4.37, 38.36], [-2.79, 4.47, 37.51], [-5.06, 3.15, 37.05], [-4.09, 1.71, 36.2], [-3.12, 0.28, 35.34], [-3.52, 2.94, 34.88], [-4.48, 4.37, 34.03], [-2.79, 4.47, 33.18], [-5.06, 3.15, 32.72], [-4.09, 1.71, 31.86], [-3.11, 0.3, 31.01], [-3.51, 2.96, 30.54], [-4.49, 4.4, 29.7], [-2.78, 4.48, 28.83], [-5.07, 3.24, 28.37], [-4.13, 1.76, 27.5], [-3.32, 0.36, 26.81], [-5.98, 4.46, 43.66], [-6.32, 0.26, 42.71], [-4.6, 0.63, 41.92], [-7.67, 4.51, 41.35], [-6.75, 3.04, 40.53], [-5.78, 1.61, 39.68], [-6.17, 4.27, 39.21], [-6.36, 0.39, 38.36], [-4.67, 0.49, 37.51], [-7.72, 4.47, 37.05], [-6.75, 3.04, 36.2], [-5.78, 1.61, 35.34], [-6.17, 4.26, 34.88], [-6.36, 0.39, 34.03], [-4.67, 0.49, 33.18], [-7.72, 4.47, 32.72], [-6.75, 3.04, 31.86], [-5.8, 1.62, 31.03], [-6.17, 4.26, 30.56], [-6.34, 0.37, 29.72], [-4.68, 0.58, 28.93], [-7.63, 4.51, 28.33], [-6.77, 2.96, 27.59], [-5.72, 1.88, 26.55]], "relaxed_positions_A": [[-2.29, 3.11, 6.74], [-3.95, 0.85, 7.0], [-0.89, 4.48, 7.31], [-3.37, 2.27, 7.69], [-4.64, 3.26, 8.28], [-2.04, 5.15, 8.68], [-2.68, 2.03, 9.36], [-1.72, 0.67, 10.01], [-4.19, 3.04, 10.5], [-0.33, 1.28, 10.79], [-3.45, 4.9, 10.94], [-0.74, 3.85, 11.77], [-3.01, 2.14, 12.03], [-4.08, 0.38, 12.24], [-1.66, 2.86, 12.8], [-0.61, 1.56, 13.49], [-2.16, 3.76, 14.07], [-4.54, 5.25, 14.24], [-4.84, 1.02, 15.05], [-3.36, 4.24, 15.56], [-4.05, 2.35, 15.72], [-1.34, 0.57, 15.98], [-4.69, 5.25, 16.82], [-1.98, 3.48, 17.07], [-2.67, 1.58, 17.24], [-1.19, 4.8, 17.75], [-1.49, 0.57, 18.55], [-3.87, 2.06, 18.72], [-5.42, 4.26, 19.3], [-4.37, 2.97, 19.99], [-1.17, 0.13, 20.56], [-3.03, 3.63, 20.81], [-0.4, 1.95, 20.96], [-2.56, 0.87, 21.83], [-0.77, 4.53, 21.93], [-1.81, 2.74, 22.17], [-3.7, 0.29, 22.97], [-3.7, 4.55, 24.13], [-4.17, 1.68, 23.73], [-1.61, 3.06, 24.13], [-2.29, 3.94, 25.35], [-9.61, 1.9, 25.57], [-1.1, 0.4, 25.93], [-3.51, 3.06, 26.2], [-7.21, 3.11, 6.74], [-8.87, 0.85, 7.0], [-5.82, 4.48, 7.31], [-8.3, 2.27, 7.69], [-9.57, 3.26, 8.28], [-6.97, 5.15, 8.68], [-7.61, 2.03, 9.36], [-6.64, 0.67, 10.01], [-9.11, 3.04, 10.5], [-5.25, 1.28, 10.79], [-8.37, 4.9, 10.94], [-5.66, 3.85, 11.77], [-7.93, 2.14, 12.03], [-9.0, 0.38, 12.24], [-6.58, 2.86, 12.8], [-5.53, 1.56, 13.49], [-7.08, 3.76, 14.07], [-9.46, 5.25, 14.24], [-9.76, 1.02, 15.05], [-8.28, 4.24, 15.56], [-8.97, 2.35, 15.72], [-6.27, 0.57, 15.98], [-9.61, 5.25, 16.82], [-6.9, 3.48, 17.07], [-7.59, 1.58, 17.24], [-6.12, 4.8, 17.75], [-6.41, 0.57, 18.55], [-8.8, 2.06, 18.72], [-10.35, 4.26, 19.3], [-9.3, 2.97, 19.99], [-6.09, 0.13, 20.56], [-7.96, 3.68, 20.8], [-5.32, 1.98, 21.0], [-7.66, 1.02, 21.56], [-5.78, 4.65, 22.25], [-6.8, 2.78, 22.21], [-8.68, 0.23, 22.67], [-8.39, 4.56, 23.71], [-9.42, 1.32, 23.67], [-6.33, 4.7, 25.33], [-6.86, 0.32, 24.95], [-5.12, 3.05, 24.88], [-6.69, 1.83, 24.11], [-8.17, 0.36, 26.15], [-7.96, 0.54, 43.7], [-9.08, 1.66, 42.74], [-7.37, 2.02, 41.96], [-9.66, 0.6, 41.38], [-9.51, 4.44, 40.56], [-8.55, 3.01, 39.72], [-8.15, 0.35, 39.25], [-9.12, 1.78, 38.4], [-7.43, 1.89, 37.54], [-9.7, 0.56, 37.08], [-9.52, 4.44, 36.23], [-8.55, 3.01, 35.38], [-8.16, 0.35, 34.92], [-9.12, 1.78, 34.06], [-7.43, 1.89, 33.21], [-9.7, 0.56, 32.75], [-9.52, 4.44, 31.9], [-8.55, 2.99, 31.06], [-8.18, 0.33, 30.56], [-9.15, 1.75, 29.7], [-7.44, 1.84, 28.89], [-9.75, 0.55, 28.25], [-9.44, 4.39, 27.45], [-8.35, 3.07, 26.64], [-0.78, 1.87, 43.7], [-1.9, 2.99, 42.74], [-10.02, 3.35, 41.96], [-2.47, 1.93, 41.38], [-1.54, 0.46, 40.56], [-1.36, 4.34, 39.72], [-0.97, 1.68, 39.25], [-1.94, 3.11, 38.4], [-10.09, 3.22, 37.54], [-2.51, 1.89, 37.08], [-1.54, 0.46, 36.23], [-1.36, 4.33, 35.38], [-0.97, 1.68, 34.92], [-1.94, 3.11, 34.06], [-10.09, 3.22, 33.21], [-2.51, 1.89, 32.75], [-1.54, 0.46, 31.9], [-1.36, 4.34, 31.05], [-0.97, 1.66, 30.57], [-1.89, 3.15, 29.74], [-10.01, 3.24, 28.91], [-2.47, 2.02, 28.42], [-1.77, 0.53, 27.62], [-0.9, 3.52, 26.48], [-3.43, 3.2, 43.7], [-4.55, 4.32, 42.74], [-2.84, 4.68, 41.96], [-5.13, 3.26, 41.38], [-4.2, 1.78, 40.56], [-3.24, 0.35, 39.72], [-3.62, 3.01, 39.25], [-4.59, 4.44, 38.4], [-2.9, 4.54, 37.54], [-5.17, 3.21, 37.08], [-4.2, 1.78, 36.23], [-3.23, 0.35, 35.38], [-3.63, 3.01, 34.92], [-4.59, 4.44, 34.06], [-2.9, 4.54, 33.21], [-5.17, 3.21, 32.75], [-4.2, 1.78, 31.9], [-3.23, 0.36, 31.05], [-3.61, 3.03, 30.58], [-4.6, 4.47, 29.73], [-2.88, 4.57, 28.88], [-5.18, 3.31, 28.4], [-4.24, 1.82, 27.54], [-3.41, 0.43, 26.85], [-6.09, 4.52, 43.7], [-6.43, 0.33, 42.74], [-4.71, 0.7, 41.96], [-7.78, 4.58, 41.38], [-6.85, 3.11, 40.56], [-5.89, 1.68, 39.72], [-6.28, 4.33, 39.25], [-6.47, 0.46, 38.4], [-4.78, 0.56, 37.54], [-7.83, 4.54, 37.08], [-6.86, 3.11, 36.23], [-5.89, 1.68, 35.38], [-6.28, 4.33, 34.92], [-6.47, 0.46, 34.06], [-4.78, 0.56, 33.21], [-7.83, 4.54, 32.75], [-6.86, 3.11, 31.9], [-5.91, 1.68, 31.07], [-6.28, 4.33, 30.6], [-6.46, 0.44, 29.76], [-4.79, 0.65, 28.96], [-7.75, 4.57, 28.38], [-6.88, 3.03, 27.65], [-5.83, 1.95, 26.58]], "largest_force_eV_per_A": 0.127}, "notes_on_the_results": {"known_limit": "The crystals have begun to react or mix, which the values include, where atoms have lost at least half of their shortest bonds to their own crystal and are bonded to the other: 1 O of GeO₂ (from Ge to V).", "warnings": ["The interface has rearranged, moving an atom of O in Mg₂V₂O₇ by 3.0 Å. The work includes that, and another search could end elsewhere."]}, "run_times": ["structure search with the learned potential PET-MAD and D3 (184 atoms): 896 s on 16 vCPUs (AMD EPYC).", "r²SCAN+rVV10 potentials and edges of a bulk crystal in our DFT code, 2 runs (6 to 22 atoms): 4 to 8 s each on 16 vCPUs (AMD EPYC).", "HSE06 band edges of a bulk crystal in our DFT code, 2 runs (6 to 22 atoms): 5 to 21 s each on 16 vCPUs (AMD EPYC, Intel Xeon).", "r²SCAN+rVV10 relaxation of a slab in our DFT code, 3 runs (88 to 184 atoms): 38 to 1,680 s each on 16 vCPUs (AMD EPYC, Intel Xeon).", "r²SCAN+rVV10 single point of a slab in our DFT code, 3 runs (88 to 184 atoms): 40 to 127 s each on 16 vCPUs (AMD EPYC, Intel Xeon)."]}